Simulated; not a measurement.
{"property": "segregation of a dopant, solute or vacancy to a planar fault", "host": "RhAl", "host_structure": "B2", "fault": "antiphase boundary on (1 1 0), with a shift of 1/2[1 -1 1]", "guest": "Sc on a site of Al", "series": ["Guests on sites of Al at the antiphase boundary on (1 1 0), with a shift of 1/2[1 -1 1] in B2 RhAl"], "definition": "A segregation energy is that of the cell with the guest at a site, less that with it at the reference, 11.6 Å from the fault's middle. A negative one means that the fault binds the guest. As the clean fault relaxed, its two sides moved 0.8 Å sideways from the ideal structure's.", "method": "r²SCAN, with plane waves and PAW, in a fixed periodic cell of 132 sites, in which the faults lie 23 Å apart and the guest 8.4 Å from its images. The learned potential PET-MAD, which knows no charge, relaxed 15 starts, with the guest or its neighbours pushed off each site. r²SCAN relaxed every atom, from each ideal site, keeping each start's symmetry. The plane waves faded out smoothly about a cutoff of 450 eV, with Gaussian smearing of 0.2 eV, and energies are taken to zero width. It was relaxed on 3×3×1 k-points, and its energy is on 9×8×2. The DFT code's search for lower electronic states ran on each final structure, on the coarser mesh, and included magnetic ones. PBEsol and RPBE repeated the main sites as single points on r²SCAN's structures, at 360 and 360 eV. The structures were scaled by 0.998 for PBEsol and 1.014 for RPBE, which brings the pure host to that functional's own volume. There is no spin–orbit coupling, and no vibration or temperature. Neighbours are listed out to 3.15 Å, or to 1.22 times the nearest one's distance if that is more.", "known_errors": "These segregation energies haven't been checked against measurements. Wider or longer cells, or denser k-meshes, moved the energies of ten substitutional solutes in nonmagnetic elemental metals by 0.005 eV (5%) on average, and at most by 0.02. Larger cells weren't tried in compounds. A search with three times the starts and no symmetry changed one of 13 cases drawn at random, none of them an interstitial, by over 0.01 eV. That was Ni in TiN, by 0.06, which can leave its site in several directions. A metal's expansion is an estimate, corrected by the finer mesh's stress and a guessed stiffness, and can differ by 0.05 Å from its relaxed structure's.", "segregation_energy_on_the_site_nearest_the_fault's_middle_eV": {"r2SCAN": -0.075, "PBEsol": -0.027, "RPBE": -0.042}, "agreement": "The methods agree on the sign. They span 0.048, or 100% of their mean size.", "sites": [{"height_ang": 1.07, "segregation_energy_eV": {"r2SCAN": -0.075, "PBEsol": -0.027, "RPBE": -0.042}, "r2SCAN": {"without_the_guest": {"neighbours_ang": "1 Rh at 2.560, 2 Rh at 2.568, 2 Rh at 2.594, 2 Rh at 2.648, 2 Al at 2.847, 1 Al at 2.946, 2 Al at 2.979, 1 Al at 3.026", "bader_charge_e": 2.0}, "neighbours_ang": "1 Rh at 2.595, 2 Rh at 2.622, 2 Rh at 2.668, 2 Rh at 2.724, 2 Al at 2.881, 2 Al at 2.995, 1 Al at 3.002, 1 Al at 3.047", "move_off_the_site_ang": 0.05, "bader_charge_e": 1.55, "segregation_on_the_coarser_mesh_eV": -0.084}}, {"height_ang": 3.18, "segregation_energy_eV": {"r2SCAN": 0.087, "PBEsol": 0.093, "RPBE": 0.086}, "r2SCAN": {"without_the_guest": {"neighbours_ang": "2 Rh at 2.518, 4 Rh at 2.580, 2 Rh at 2.621, 1 Al at 2.946, 2 Al at 2.979, 1 Al at 2.987, 1 Al at 3.003, 1 Al at 3.026", "bader_charge_e": 2.14}, "neighbours_ang": "2 Rh at 2.595, 2 Rh at 2.630, 2 Rh at 2.639, 2 Rh at 2.684, 1 Al at 2.969, 2 Al at 2.989, 1 Al at 3.000, 1 Al at 3.021, 1 Al at 3.032", "move_off_the_site_ang": 0.0, "bader_charge_e": 1.56, "segregation_on_the_coarser_mesh_eV": 0.078}}, {"height_ang": 5.31, "segregation_energy_eV": {"r2SCAN": 0.07}, "r2SCAN": {"without_the_guest": {"neighbours_ang": "2 Rh at 2.539, 4 Rh at 2.580, 2 Rh at 2.595, 3 Al at 2.979, 2 Al at 2.986, 1 Al at 3.003", "bader_charge_e": 2.15}, "neighbours_ang": "2 Rh at 2.602, 4 Rh at 2.633, 2 Rh at 2.659, 2 Al at 2.990, 2 Al at 3.001, 1 Al at 3.005, 1 Al at 3.015", "move_off_the_site_ang": 0.01, "bader_charge_e": 1.56, "segregation_on_the_coarser_mesh_eV": 0.06}}, {"height_ang": 9.53, "segregation_energy_eV": {"r2SCAN": 0.012}, "r2SCAN": {"without_the_guest": {"neighbours_ang": "2 Rh at 2.570, 6 Rh at 2.580, 5 Al at 2.979, 1 Al at 2.984", "bader_charge_e": 2.15}, "neighbours_ang": "6 Rh at 2.632, 2 Rh at 2.641, 2 Al at 2.990, 4 Al at 3.000", "move_off_the_site_ang": 0.0, "bader_charge_e": 1.56, "segregation_on_the_coarser_mesh_eV": 0.008}}, {"height_ang": 11.64, "role": "the reference", "stands_at_eV": 0.0, "r2SCAN": {"without_the_guest": {"neighbours_ang": "8 Rh at 2.579, 6 Al at 2.979", "bader_charge_e": 2.15}, "neighbours_ang": "8 Rh at 2.636, 2 Al at 2.991, 4 Al at 3.000", "move_off_the_site_ang": 0.0, "bader_charge_e": 1.56}}], "relaxation_volume_at_the_reference_from_the_cell's_pressure_r2SCAN_ang3": 6.0, "clean_fault_r2SCAN": {"energy_mJ_per_m2": 744, "expansion_along_the_normal_ang": 0.2, "volume_for_each_site_ang3": 13.33}, "perfect_crystal_r2SCAN": {"space_group": "Pm-3m (221)", "unstrained_cell_to_which_the_indices_refer": {"a_ang": 2.979, "b_ang": 2.979, "c_ang": 2.979, "alpha": 90.0, "beta": 90.0, "gamma": 90.0}, "bulk_modulus_at_fixed_shape_and_sites_GPa": 213}, "structures_r2SCAN": {"about": "The atoms are those nearest the guest, in Å from it, with z along the fault's normal.", "cell_ang": [[0.0, 8.425, 0.0], [-8.936, 0.0, 0.0], [-1.489, 0.828, 23.366]], "at_a_height_of_1.07_ang": ["Sc 0.000 0.000 0.000", "Rh 0.004 1.142 -2.330", "Rh 1.532 -2.124 0.122", "Rh -1.531 -2.125 0.123", "Rh -1.523 2.186 0.128", "Rh 1.526 2.186 0.129", "Rh -1.513 -0.036 2.264", "Rh 1.517 -0.036 2.263", "Al -1.530 -0.982 -2.233", "Al 1.533 -0.982 -2.234", "Al -2.992 0.013 0.046", "Al 2.996 0.013 0.045", "Al 0.002 2.076 2.168", "Al 0.002 -2.147 2.162", "Rh 0.003 -3.063 -2.266", "Rh -2.962 1.133 -2.261", "Rh 2.968 1.133 -2.263", "Al 0.003 -4.191 0.047", "Al -1.486 3.265 -2.190", "Al 1.489 3.265 -2.189", "Al -2.985 2.071 2.175", "Al 2.988 2.071 2.176", "Al -2.981 -2.146 2.174", "Al 2.984 -2.146 2.173", "Al 0.002 -0.048 4.294", "Rh 0.001 -0.896 -4.390", "Al -1.498 1.209 -4.322", "Al 1.502 1.210 -4.323"], "at_the_reference": ["Sc 0.000 0.000 0.000", "Rh 1.520 -2.151 0.000", "Rh 1.520 2.151 0.000", "Rh -1.520 -2.151 0.000", "Rh -1.520 2.151 0.000", "Rh 1.520 0.000 2.155", "Rh -1.520 0.000 -2.155", "Rh -1.520 0.000 2.156", "Rh 1.520 0.000 -2.156", "Al 2.991 0.000 0.000", "Al -2.991 0.000 0.000", "Al 0.000 -2.116 -2.126", "Al 0.000 2.116 2.126", "Al 0.000 -2.116 2.126", "Al 0.000 2.116 -2.126", "Al 0.000 4.213 0.000", "Al 2.980 -2.108 2.118", "Al 2.981 -2.107 -2.118", "Al 2.980 2.107 2.118", "Al -2.980 -2.107 -2.118", "Al -2.981 2.107 2.118", "Al -2.980 2.108 -2.118", "Al 2.981 2.108 -2.118", "Al -2.981 -2.108 2.118", "Al -0.001 -0.001 4.232", "Al 0.001 0.001 -4.232"]}, "run_times": ["r²SCAN relaxation of the perfect crystal, in the DFT code (2 atoms): 13 s on 8 vCPUs (AMD EPYC).", "a search of a boundary's structures on the learned potential PET-MAD (22 atoms): 45 s on 16 vCPUs (AMD EPYC).", "r²SCAN relaxation of a fault, with single points of it and of the perfect crystal, in the DFT code (22 atoms): 514 s on 16 vCPUs (AMD EPYC).", "a search of a guest's sites and forms on the learned potential PET-MAD (132 atoms): 41 s on 16 vCPUs (AMD EPYC).", "r²SCAN runs of the wide cell without a guest, in the DFT code, 2 runs (132 atoms): 173 to 329 s each on 16 vCPUs (AMD EPYC).", "r²SCAN relaxation and single point of a guest at one site, in the DFT code, 5 runs (132 atoms): 848 to 2,095 s each on 16 vCPUs (AMD EPYC, Intel Xeon, Intel Xeon 6975P-C).", "PBEsol search for the perfect crystal's volume, in the DFT code (2 atoms): 5 s on 8 vCPUs (AMD EPYC).", "PBEsol single points on r²SCAN's structures, in the DFT code, 3 runs (132 atoms): 594 to 1,041 s each on 16 vCPUs (AMD EPYC 9755).", "RPBE search for the perfect crystal's volume, in the DFT code (2 atoms): 7 s on 8 vCPUs (AMD EPYC).", "RPBE single points on r²SCAN's structures, in the DFT code, 3 runs (132 atoms): 510 to 897 s each on 16 vCPUs (AMD EPYC 9755, Intel Xeon 6975P-C)."]}